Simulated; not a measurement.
{"formula": "La3GaCrS7", "space_group": "P6_3", "property": "Bader charges", "method": {"name": "r²SCAN, with Bader's analysis of the density", "program": "our DFT code", "known_error": "In our tests on over 100 crystals, our DFT code's and VASP's mean charges of an element differed by 0.01 e in the median, and by about 0.3 e at most, in perchlorates, where our DFT code's match a calculation with all the electrons."}, "notes": ["Sites are numbered by element in the order of the structure's list, and are given only where an element's atoms differ by 0.05 e or more.", "A Bader charge is not an oxidation state: in a salt it's usually smaller, and in an alloy it also counts how the atoms share the space.", "Our own script averages the atoms' charges, and gives any maximum of the density on a bond between two like atoms of a non-metal or metalloid to those atoms.", "The remaining notes are on the crystal's structure and ground state.", "r²SCAN can choose the wrong magnetic order, or give one to a crystal that really has none."], "caution": "The crystal's structure or ground state is in some doubt; see the notes after the results.", "values": {"mean_charges_e": {"La": 1.95, "Ga": 1.31, "Cr": 1.19, "S": -1.19}, "charges_of_unlike_sites_e": {"S1": -1.15, "S2": -1.26, "S3": -1.14}, "mean_basin_volumes_Å3": {"La": 20.9, "Ga": 11.8, "Cr": 10.7, "S": 27.1}}, "structure": {"cell": {"a": 10.251, "c": 6.046}, "sites": [["La", "6c", 0.1391, 0.3739, 0], ["Ga", "2b", "1/3", "2/3", 0.4188], ["Cr", "2a", 0, 0, 0.2884], ["S", "2b", "1/3", "2/3", 0.7878], ["S", "6c", 0.0858, 0.228, 0.539], ["S", "6c", 0.1, 0.5825, 0.2719]], "relaxed_in": "r²SCAN", "starting_structure": "a guess, made by putting other elements into another crystal's structure, and relaxing or resizing it with learned potentials"}, "ground_state": {"method": "r²SCAN", "program": "our DFT code", "energy_above_hull_meV_per_atom": 0, "magnetic_order": "antiferromagnetic"}, "notes_on_the_results": {"notes": ["The remaining notes are on the crystal's structure and ground state.", "In its magnetic order, a distortion shifts atoms by up to 0.01 Å, which is averaged out in the structure that is given.", "Without a U, the gap in r²SCAN of a compound with moments on an open d shell can be several times too narrow."]}, "run_times": {"this_property": ["Our DFT code, r²SCAN single point with Bader charges (48 atoms, 144 k-points, spin-polarised): 4.6 min on 16 vCPUs (AMD EPYC)."]}}